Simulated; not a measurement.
{"series": "The threading screw (c-type) dislocation, in its lowest form found, in wurtzite crystals", "what_changes": "the host", "about": "These values are gathered from the members' own records, and the series may have further members that aren't given here. A pair of members is compared in the methods that have both. The methods disagree on it if two put it in opposite orders, each by more than any stated margin, and it's otherwise too close to tell if one is within that margin. Signs are counted likewise. A percentage is null where the mean size is within the margin. Agreement between methods doesn't show that they're right.", "quantities": [{"quantity": "the excess energy in that array, in eV for each Å of line", "methods_and_checks": ["Plane-wave PAW DFT, on periodic arrays of dislocations 1 to 4 nm apart. r²SCAN relaxed the structures, and the other methods are single points. This kind of calculation missed its check against measurements. Only 4 of 11 HSE06 level depths were within a factor of 1.5 (median error 61%), and those of partials in CdTe, ZnSe and GaN, which charge each other in these cells, were 680–850% too deep. r²SCAN matched 9 of 11 imaged forms, no better than guessing, missing AlN's edge and GaN's mixed core. Two spacings in CdTe were 1% and 11% too wide. Energies and bond lengths are unchecked."], "members": [{"member": "AlN", "r²SCAN": 4.407, "HSE06": 4.371, "dielectric-dependent r²SCAN hybrid": 4.556}, {"member": "GaN", "r²SCAN": 3.593, "HSE06": 3.655, "dielectric-dependent r²SCAN hybrid": 3.77}, {"member": "ZnO", "note": "The double 6 ring is named for its start. It ended with no O–O bond, and its Zn–Zn pairs, at 2.89 Å, count as bonds only by their distance.", "r²SCAN": 1.69, "HSE06": 1.84, "dielectric-dependent r²SCAN hybrid": 1.859}, {"member": "InN", "note": "In r²SCAN this cell has little or no gap, so its energy and structure may depend on the few k-points along the line, and a hybrid's gap or moments there can be false. A core is split or spread over 7 Å, so its parts lie nearer to the other dislocation than its middle does, and its energy depends on this cell more than a compact one's.", "r²SCAN": 2.264, "HSE06": 2.379, "LAK": 2.37}], "agreement": {"margin": 0.005, "all methods": {"on_each_member's_sign": {"agree": 4, "disagree": 0}, "on_each_pair's_order": {"agree": 6, "disagree": 0}}, "HSE06 against r²SCAN": {"on_each_member's_sign": {"agree": 4, "disagree": 0}, "on_each_pair's_order": {"agree": 6, "disagree": 0}, "mean_difference": 0.0728, "mean_absolute_difference_as_percent_of_the_mean_size": 3.0, "mean_absolute_difference_in_changes_between_members_as_percent_of_their_mean_size": 6.4}, "dielectric-dependent r²SCAN hybrid against r²SCAN": {"on_each_member's_sign": {"agree": 3, "disagree": 0}, "on_each_pair's_order": {"agree": 3, "disagree": 0}, "mean_difference": 0.165, "mean_absolute_difference_as_percent_of_the_mean_size": 5.1, "mean_absolute_difference_in_changes_between_members_as_percent_of_their_mean_size": 1.0}}}, {"quantity": "how far the array's Kohn–Sham gap lies below the crystal's, in eV", "methods_and_checks": ["Plane-wave PAW DFT, on periodic arrays of dislocations 1 to 4 nm apart. r²SCAN relaxed the structures, and the other methods are single points. This kind of calculation missed its check against measurements. Only 4 of 11 HSE06 level depths were within a factor of 1.5 (median error 61%), and those of partials in CdTe, ZnSe and GaN, which charge each other in these cells, were 680–850% too deep. r²SCAN matched 9 of 11 imaged forms, no better than guessing, missing AlN's edge and GaN's mixed core. Two spacings in CdTe were 1% and 11% too wide. Energies and bond lengths are unchecked."], "members": [{"member": "AlN", "r²SCAN": 2.16, "HSE06": 2.1, "dielectric-dependent r²SCAN hybrid": 2.18}, {"member": "GaN", "r²SCAN": 1.14, "HSE06": 1.25, "dielectric-dependent r²SCAN hybrid": 1.25}, {"member": "ZnO", "note": "The double 6 ring is named for its start. It ended with no O–O bond, and its Zn–Zn pairs, at 2.89 Å, count as bonds only by their distance.", "r²SCAN": 0.19, "HSE06": 0.27, "dielectric-dependent r²SCAN hybrid": 0.25}, {"member": "InN", "note": "In r²SCAN this cell has little or no gap, so its energy and structure may depend on the few k-points along the line, and a hybrid's gap or moments there can be false. A core is split or spread over 7 Å, so its parts lie nearer to the other dislocation than its middle does, and its energy depends on this cell more than a compact one's.", "r²SCAN": -0.01, "HSE06": 0.46, "LAK": 0.11}], "agreement": {"margin": 0.03, "all methods": {"on_each_member's_sign": {"agree": 3, "disagree": 0, "too_close_to_tell": 1}, "on_each_pair's_order": {"agree": 5, "disagree": 1}}, "HSE06 against r²SCAN": {"on_each_member's_sign": {"agree": 3, "disagree": 0, "too_close_to_tell": 1}, "on_each_pair's_order": {"agree": 5, "disagree": 1}, "mean_difference": 0.15, "mean_absolute_difference_as_percent_of_the_mean_size": 20.6, "mean_absolute_difference_in_changes_between_members_as_percent_of_their_mean_size": 21.7}, "dielectric-dependent r²SCAN hybrid against r²SCAN": {"on_each_member's_sign": {"agree": 3, "disagree": 0}, "on_each_pair's_order": {"agree": 3, "disagree": 0}, "mean_difference": 0.0633, "mean_absolute_difference_as_percent_of_the_mean_size": 5.4, "mean_absolute_difference_in_changes_between_members_as_percent_of_their_mean_size": 4.6}}}]}